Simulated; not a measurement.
{"formula": "Ca3NiIn3Sn2", "space_group": "P-62m", "property": "Bader charges", "method": {"name": "r²SCAN, with Bader's analysis of the density", "program": "our DFT code", "known_error": "In our tests on over 100 crystals, our DFT code's and VASP's mean charges of an element differed by 0.01 e in the median, and by about 0.3 e at most, in perchlorates, where our DFT code's match a calculation with all the electrons."}, "notes": ["A Bader charge is not an oxidation state: in a salt it's usually smaller, and in an alloy it also counts how the atoms share the space.", "Our own script averages the atoms' charges, and gives any maximum of the density on a bond between two like atoms of a non-metal or metalloid to those atoms.", "Electrons between the atoms, as in an electride, count as an atom's unless the density has a maximum there.", "The values leave out spin–orbit coupling."], "values": {"mean_charges_e": {"Ca": 1.35, "Ni": -0.8, "In": -0.21, "Sn": -1.31}, "mean_basin_volumes_Å3": {"Ca": 14.8, "Ni": 21.2, "In": 27.3, "Sn": 37.6}}, "structure": {"cell": {"a": 7.597, "c": 4.453}, "sites": [["Ca", "3f", 0.4001, 0, 0], ["Ni", "1a", 0, 0, 0], ["In", "3g", 0.7693, 0, 0.5], ["Sn", "2d", "1/3", "2/3", 0.5]], "relaxed_in": "r²SCAN", "starting_structure": "a guess, made by putting other elements into a known structure and scaling its cell"}, "ground_state": {"method": "r²SCAN", "program": "our DFT code", "energy_above_hull_meV_per_atom": 43, "magnetic_order": "none"}, "run_times": {"this_property": ["Our DFT code, r²SCAN single point with Bader charges (9 atoms, 539 k-points): 37 s on 4 vCPUs (AMD EPYC)."]}}